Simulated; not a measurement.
{"step": "CH3CHCH2* → CH2CHCH2* + H*", "face": "CoSi₂(110)", "method": "r²SCAN+rVV10 single points in two plane-wave PAW programs, our DFT code and VASP 6.6.1 (at 600 eV, mostly on its GW or hard potentials, with real-space projectors and from a rough start in RPBE), on a saddle and the minima on its two sides, as rev-vdW-DF2 made them from a learned potential's path. They share the slab of 90 atoms, the k-mesh and the smearing. Both values are without spin, so that they can be compared. rev-vdW-DF2 found no moment at the saddle, though r²SCAN may have a lower, magnetic state. The minima needn't be the lowest states of the reactants and products, and a star marks what is adsorbed. This tests the programs, and says nothing of the functional's own error.", "bonded": {"before": "C to 1 Si; C to 1 Co (×2); H to 1 Co", "top": "C to 1 Si; C to 1 Co (×2); H to 1 Co", "after": "C to 1 Si; C to 1 Co (×2); H to 1 Co and 1 Si"}, "top_above_the_minimum_before_it_eV": {"our DFT code": 0.113, "VASP": 0.114, "difference": "0.001 eV, 0.9% of their mean size"}, "top_above_the_minimum_after_it_eV": {"our DFT code": 0.223, "VASP": 0.221, "difference": "0.002 eV, 0.9% of their mean size"}, "run_times": ["r²SCAN+rVV10 single point on a slab in our DFT code, with a search for lower electronic states, 3 runs (99 atoms): 158 to 349 s each on 16 vCPUs (AMD EPYC, Intel Xeon)."]}